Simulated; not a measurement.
{"property": "local vibrational modes of a defect", "host": "monoclinic HfO₂", "formula": "HfO2", "defect": "C on a site of O paired with Zr on a site of Hf", "symbol": "C_O–Zr_Hf", "charge": "+4", "space_group_of_the_host": "P2_1/c", "series": ["Local modes of C on a site of O paired with another defect, in monoclinic HfO₂", "Local modes of C_O–Zr_Hf in monoclinic HfO₂, by charge", "Local modes of C_O–Zr_Hf(+4) across hosts"], "method": "Every value is calculated by DFT, and not measured, in the plane-wave PAW program VASP 6.6.1, and is in the meta-GGA r²SCAN unless it's under another method's name. The cell has 96 sites, on the lattice of r²SCAN in our DFT code, with one mean-value k-point, a cutoff of 500 eV and the PAW files C_GW_new, Hf_sv_GW, O_GW_new and Zr_sv_GW. Its charge has a uniform background, and its forces no correction for that. Each run began with a rough one in PBEsol, from neutral atoms, whose mismatch in charge can set off a BRMIX warning there. The form and spin that it starts from were the lowest at this charge in HSE06, in a search of many sites, shapes and spins in our DFT code, on an earlier build, in which this charge is stable for some Fermi levels. That leaves out states whose carrier spreads into the host's bands. Such a search misses a lower form in about 4% of cases. r²SCAN relaxed that start, and moved the light atom (C#1) by ±0.02 Å along three axes. The other force constants began as the perfect supercell's in r²SCAN, with guessed springs for new bonds. Those that a local mode needs were then calculated, by further moves along it, until at least 95% of it lay along calculated moves. That analysis is by our own code. To compare methods, the screened hybrid HSE06 and the GGAs PBEsol and RPBE were each set to relax the defect in that cell, and to move it there along the highest of those modes, up to three (only the highest of a degenerate set), allowing for a small change in their shape. All keep that one lattice. Each method's own would change its values. There is no dispersion term, spin–orbit coupling, temperature or zero-point expansion of the lattice.", "lab_check": "For modes of heavier atoms, r²SCAN passed a check against 45 measured lines in semiconductors, with none in an oxide. It found no mode for one. Its harmonic values of the rest were 2.0% off on average and 9% at worst, and its changes between defects in one host were 8% off, with the right sign in 269 of the 270 that were over 3%. HSE06 was about 2% off, and PBEsol and RPBE 3 to 4% too low. Over both H and heavier atoms, 45 isotope shifts were 4.6% off. Most of the measured lines were read in abstracts, reviews and tables, and no mode in a gap of the host's bands was among them.", "known_error": "In 95 defects in oxides, nitrides and other crystals with wide gaps, a cell of about twice this size changed local modes by 0.5% on average and 2.6% at most, but for one that relaxed otherwise. A 2×2×2 k-mesh changed those of about 120 defects by 0.2% on average and 3% at most. Harder PAW files at 950 eV changed 115 defects' modes by 0.5% on average and 7% at most. Moving every atom changed three defects' by at most 0.2%. A mode near a band's edge can count as local in one cell and not in another, and one can be missed if it's weakly localised, above all in a gap, or if it lies mostly on a displaced neighbour. Under 1,000 cm⁻¹ HSE06's values, which come from its forces, are now and then rough. ", "definitions": "A local mode here lies outside the perfect crystal's phonon bands (over 1% above their top, or in a gap and 2.5% clear of them), and has at least 30% of its kinetic energy on the light atoms and their neighbours. The defect's other atoms may have modes of their own, which are given apart, and only where they were calculated and lie over 2% above the bands. The point group is that of the atoms within about 3 Å of the defect, to 0.05 Å. Modes that it makes degenerate are given as one, at their mean, since the cell's shape and its k-points can split them, and can lower the point group too. Wavenumbers are harmonic unless they're called anharmonic, and are for each element's commonest isotope. Whether a mode shows in infrared absorption or Raman scattering isn't calculated. A light atom's force constants and own wavenumbers are with every other atom held, along its three principal axes, and aren't lines of a spectrum. Its quartiles are those of the wavenumbers among which its kinetic energy along that axis is shared once all atoms move. Inside the host's bands these are rough, since they rest mostly on the perfect crystal's force constants, and are no sharp lines. A small v is a vacancy.", "structure_in_r²SCAN": {"shape": "One Zr lies on a 7-fold site of Hf, with 6 O at 2.08 to 2.25 Å and 1 C at 2.41 Å. One C lies between the sites, with 2 O at 1.30 to 1.32 Å, 1 Zr at 2.41 Å and 1 Hf at 2.61 Å. A 3-fold site of O is empty, 2.21 Å from the Zr and 2.12 Å from the C. Those two atoms are 2.41 Å apart.", "point_group": "C1", "atoms_Å": {"C#1": "0.000 0.000 0.000", "O#2": "0.175 0.787 -1.023", "O#3": "0.593 -1.162 -0.223", "Zr#4": "-1.421 0.102 1.948", "Hf#5": "2.286 -0.168 -1.257"}, "largest_force_left_eV/Å": 0.008}, "electrons_in_r²SCAN": {"net_spin_μB": 0, "least_gap_within_one_spin_at_the_k_point_eV": 3.37, "energies_of_other_net_spins_above_it_unrelaxed_eV": {"2 μB": 2.69}}, "top_of_the_host's_phonon_bands_in_r²SCAN": "820 cm⁻¹, from the force constants of a perfect cell of 144 sites. Those lack the long-range field of the longest longitudinal optical waves, which may lie higher, or in a gap. Without that field a gap among the optical bands can also close, and a mode in it then isn't listed.", "local_modes": [{"r²SCAN_wavenumber_cm⁻¹": 1302, "degeneracy": 1, "lies": "59% above the host's phonon bands", "motion": "It mainly stretches O#2–C#1.", "shares_of_its_kinetic_energy": {"C#1": 0.61, "O#2": 0.32, "O#3": 0.07}, "moves_for_a_longest_of_1": {"C#1": "-0.40 -0.13 0.91", "O#2": "0.10 0.34 -0.52", "O#3": "0.15 -0.22 -0.11"}, "changes_of_bonds_with_those_moves": {"C#1–O#2": 1.47, "C#1–O#3": 0.5, "C#1–Zr#4": -0.98, "C#1–Hf#5": 0.78}, "isotopes_in_r²SCAN": [{"change": "¹³C in place of ¹²C at C#1", "wavenumber_cm⁻¹": 1271, "shift_cm⁻¹": -30.7}, {"change": "¹⁸O in place of ¹⁶O at O#2", "wavenumber_cm⁻¹": 1280, "shift_cm⁻¹": -22.4}], "by_method_cm⁻¹": {"r²SCAN": 1302, "HSE06": 1361, "PBEsol": 1280, "RPBE": 1274}, "methods'_range_as_%_of_their_mean": 6.6}, {"r²SCAN_wavenumber_cm⁻¹": 1184, "degeneracy": 1, "lies": "44% above the host's phonon bands", "motion": "It mainly stretches O#3–C#1.", "shares_of_its_kinetic_energy": {"C#1": 0.67, "O#3": 0.26, "O#2": 0.05}, "moves_for_a_longest_of_1": {"C#1": "-0.40 0.91 -0.06", "O#2": "0.01 -0.19 0.15", "O#3": "0.26 -0.47 -0.09"}, "changes_of_bonds_with_those_moves": {"C#1–O#2": -0.78, "C#1–O#3": 1.52, "C#1–Zr#4": -0.23, "C#1–Hf#5": 0.38}, "isotopes_in_r²SCAN": [{"change": "¹³C in place of ¹²C at C#1", "wavenumber_cm⁻¹": 1153, "shift_cm⁻¹": -30.8}, {"change": "¹⁸O in place of ¹⁶O at O#3", "wavenumber_cm⁻¹": 1166, "shift_cm⁻¹": -17.6}], "by_method_cm⁻¹": {"r²SCAN": 1184, "HSE06": 1250, "PBEsol": 1181, "RPBE": 1158}, "methods'_range_as_%_of_their_mean": 7.8}, {"r²SCAN_wavenumber_cm⁻¹": 858, "degeneracy": 1, "lies": "5% above the host's phonon bands, but so near them that the longest longitudinal optical waves, which the cell lacks, may reach it", "shares_of_its_kinetic_energy": {"O#2": 0.45, "O#3": 0.39, "C#1": 0.12}, "moves_for_a_longest_of_1": {"C#1": "0.33 -0.08 -0.50", "O#2": "-0.39 0.92 -0.09", "O#3": "0.06 -0.75 0.54"}, "changes_of_bonds_with_those_moves": {"C#1–O#2": 0.18, "C#1–O#3": 0.29, "C#1–Zr#4": 0.62, "C#1–Hf#5": -0.54}, "isotopes_in_r²SCAN": [{"change": "¹³C in place of ¹²C at C#1", "wavenumber_cm⁻¹": 854, "shift_cm⁻¹": -4.4}], "by_method_cm⁻¹": {"r²SCAN": 858, "HSE06": 871, "PBEsol": 833, "RPBE": 840}, "methods'_range_as_%_of_their_mean": 4.5}], "light_atoms_in_r²SCAN": [{"atom": "C#1", "neighbours_Å": {"O#2": 1.302, "O#3": 1.324, "Zr#4": 2.413, "Hf#5": 2.614}, "principal_axes": [{"axis": "-0.46 -0.01 0.89", "force_constant_eV/Å²": 50.9, "own_wavenumber_cm⁻¹": 1074, "quartiles_cm⁻¹": [580, 1300, 1300]}, {"axis": "-0.38 0.91 -0.19", "force_constant_eV/Å²": 43.4, "own_wavenumber_cm⁻¹": 992, "quartiles_cm⁻¹": [400, 1180, 1180]}, {"axis": "0.80 0.42 0.42", "force_constant_eV/Å²": 11.3, "own_wavenumber_cm⁻¹": 507, "quartiles_cm⁻¹": [410, 550, 580]}]}], "bonds_by_method_Å": {"mean from C#1 to O#2 and O#3": {"r²SCAN": 1.313, "HSE06": 1.303, "PBEsol": 1.317, "RPBE": 1.323}}, "host_crystal": {"primitive_cell_Å": ["5.1136 0.0000 -0.0068", "0.0000 5.1816 0.0000", "-0.8647 0.0000 5.2237"], "supercell_matrices": {"96 sites": [[0, 0, -2], [2, 0, 1], [-1, -2, 0]]}}, "run_times": ["r²SCAN relaxation, force constants and local modes, in VASP, in the small cell (96 atoms): 4,180 s on 16 vCPUs (AMD EPYC).", "HSE06 relaxation and displacements, in VASP, in the small cell (96 atoms): 6,268 s on 32 vCPUs (Intel Xeon).", "PBEsol relaxation and displacements, in VASP, in the small cell (96 atoms): 1,646 s on 16 vCPUs (AMD EPYC).", "RPBE relaxation and displacements, in VASP, in the small cell (96 atoms): 4,300 s on 16 vCPUs (Intel Xeon).", "r²SCAN single point at another spin, in VASP, in the small cell (96 atoms): 181 s on 32 vCPUs (AMD EPYC)."]}